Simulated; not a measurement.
{"series": "Pairs of Si on a site of Zr with a defect between the sites in monoclinic ZrO2, at the charge -1", "what_changes": "the partner", "about": "These values are gathered from the members' own records, and the series may have further members that aren't given here. A pair of members is compared in the methods that have both. The methods disagree on it if two put it in opposite orders, each by more than any stated margin, and it's otherwise too close to tell if one is within that margin. Signs are counted likewise. A percentage is null where the mean size is within the margin. Agreement between methods doesn't show that they're right.", "quantities": [{"quantity": "the relaxation volume with the Fermi level tied to the valence band's edge, in Å³", "methods_and_checks": ["Plane-wave PAW DFT, from supercells' stresses, with each method on its own lattice. Against measurements, and as a share of their mean size, HSE06 missed the volumes of 12 dopants in Si, Ge, GaAs and diamond by 20% on average, the pressure shifts of 16 levels in Si, Ge, GaAs and InP by 19%, and the traceless dipoles of 6 defects in Si and diamond by 26%, with every clear sign right. Most of those levels' shifts are largely the band's own. No other host was checked, and so no oxide or nitride."], "members": [{"member": "an interstitial F", "HSE06": 14.6, "DD-r²SCAN": 18.1, "r²SCAN": 18.2}, {"member": "an interstitial H", "HSE06": 8.0, "DD-r²SCAN": 10.7, "r²SCAN": 10.6}], "agreement": {"margin": 0.7, "all methods": {"on_each_member's_sign": {"agree": 2, "disagree": 0}, "on_each_pair's_order": {"agree": 1, "disagree": 0}}, "DD-r²SCAN against HSE06": {"on_each_member's_sign": {"agree": 2, "disagree": 0}, "on_each_pair's_order": {"agree": 1, "disagree": 0}, "mean_difference": 3.1, "mean_absolute_difference_as_percent_of_the_mean_size": 27.4, "mean_absolute_difference_in_changes_between_members_as_percent_of_their_mean_size": 12.1}, "r²SCAN against HSE06": {"on_each_member's_sign": {"agree": 2, "disagree": 0}, "on_each_pair's_order": {"agree": 1, "disagree": 0}, "mean_difference": 3.1, "mean_absolute_difference_as_percent_of_the_mean_size": 27.4, "mean_absolute_difference_in_changes_between_members_as_percent_of_their_mean_size": 15.2}}}]}